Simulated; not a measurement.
{"subject": "Diffusion of C along the Σ5 (210)[001] symmetric tilt boundary of Nb (bcc)", "series": ["Solutes and the host's own atoms diffusing along the Σ5 (210)[001] symmetric tilt boundary of Nb (bcc), in which the moving element changes", "Diffusion of C along grain boundaries of Nb (bcc), in which the boundary changes", "Diffusion of C along the Σ5 (210)[001] symmetric tilt boundary of metals, in which the host changes"], "method": "Plane-wave PAW r²SCAN, at a cutoff of 390 eV, with no spin–orbit coupling, zero-point energy, tunnelling or entropy. The periodic cell has 136 sites and one defect, 9.9 Å from its images. Its size is fixed, as are the atoms at its second boundary, 12.7 Å away. The perfect crystal's cell has 128 sites, and meshes that are about as dense. A learned potential proposed the defect's forms and the hops between them, some of several atoms at once, within about 4.5 Å of the boundary. An optimiser of ours then relaxed on r²SCAN's forces the forms that might be lowest, and the forms and saddles of the lowest routes, aiming at 0.03 eV/Å, on 4 k-points and with a Gaussian smearing of 0.25 eV. Those runs had no spin. Hops in which atoms pass from site to site in a ring round the cell were left out. Each relaxed hop was traced from end to end, in steps that move no atom by more than about 1 Å, so a short one may have no points but its ends and its top. No frequencies were calculated. Each energy is a single point on 24 k-points, with a search for lower electronic states, extrapolated from a smearing of 0.15 eV. There the program solves a few k-points and interpolates to the rest, and the search's trials take a coarser mesh. The other methods are such single points on r²SCAN's deciding structures, on 24 k-points, scaled to their own volume of Nb: PBEsol (390 eV, lengths × 0.99) and RPBE (390 eV, lengths × 1.0079). Lengths, charges and moments are r²SCAN's. A route is a chain of hops that carries C on without end, at least partly along the named direction, and its migration barrier is its highest point over that defect's lowest form. Each activation energy counts from the lowest state in its own cell, so where the boundary binds the mover it can have a higher one than the crystal and still carry more. An activation energy adds the cost of forming that defect from the lowest state of C in the same cell, with the host's atoms taken from or given to the perfect crystal. C was made to travel only as an interstitial.", "known_errors": "In random cases without a gap, a second search, twice as hard and on another potential, changed the easiest direction's value by 0.03 eV on average (2% of the mean value), and by over 0.1 eV in 4 of 32, and the other direction's by 0.02 eV on average (1% of the mean value), and by over 0.1 eV in 3 of 32. In tests, mostly of metals' grain boundaries, a new search in a cell of about twice the area changed the easiest direction's value by 0.15 eV on average (8% of the mean value), and by over 0.1 eV in 7 of 12, and the other direction's by 0.13 eV on average (6% of the mean value), and by over 0.1 eV in 3 of 11. One ordered boundary or interface at 0 K isn't a real one, which is more disordered and has many routes.", "lab_check": "This sort missed its lab check, of activation energies in metals. Differences between guests in one metal were off by 0.41 eV, or 148% of their measured size. Differences between metals' self-diffusion were off by 0.50 eV, or 54% of their measured size. Most guests' measurements are of the triple product, which includes segregation, and were compared with the route's top over the guest in the perfect crystal. The median of three of our higher-energy boundaries stood for a polycrystal. Each was taken in its easiest direction, though a real polycrystal needs the harder ones too.", "clean_boundary": {"method": "r²SCAN", "crystal": "bcc", "sigma": 5, "disorientation_deg": 36.87, "energy_J_m2": 1.2, "excess_volume_A": 0.17, "work_of_separation_J_m2": 3.57, "roomiest_hole_radius_A": 2.18, "roomiest_hole_radius_in_the_bulk_A": 1.85, "repeat_in_coincidence_cells": 1, "found_by": "A search of 3,015 trials on interatomic potentials, ranked by the learned PET-MAD, varied the grains' slide, the boundary's number of atoms and its repeat, at the crystal's composition. r²SCAN relaxed the lowest candidates, and this is the lowest of those that ended soundly, or the simplest that ties with it."}, "in_the_perfect_crystal": [{"defect": "C on a site", "searched": {"PET-MAD": {"starts": 5, "forms": 1}, "r²SCAN": {"forms": 1}}, "forms": [{"form": "A", "C": {"neighbours_A": {"Nb": [2.15, 2.15, 2.15, 2.15, 2.2]}, "next_atom_beyond_those_A": 3.69, "Voronoi_volume_A3": 14.0, "from_the_nearest_Nb_site_A": 1.56, "Bader_charge_e": -1.69}, "over_the_lowest_form_eV": {"r²SCAN": 0.0}}], "lowest_form_over_the_lowest_state_of_C_here_eV": {"r²SCAN": 2.86, "PBEsol": 2.82, "RPBE": 2.65}}, {"defect": "C as an interstitial", "searched": {"PET-MAD": {"starts": 18, "forms": 1, "paths": 10}, "r²SCAN": {"forms": 1, "paths": 1}}, "forms": [{"form": "A", "C": {"neighbours_A": {"Nb": [2.07, 2.07, 2.23, 2.23, 2.23, 2.23]}, "next_atom_beyond_those_A": 3.7, "Voronoi_volume_A3": 10.3, "Bader_charge_e": -1.88}, "over_the_lowest_form_eV": {"r²SCAN": 0.0}}], "lowest_form_over_the_lowest_state_of_C_here_eV": {"r²SCAN": 0.0, "PBEsol": 0.0, "RPBE": 0.0}, "main_hops": [{"hop": 1, "between_forms": ["A", "A"], "atoms_that_move_A": [["C", 1.65]], "C_at_the_top": {"neighbours_A": {"Nb": [2.06, 2.06, 2.06, 2.07]}, "next_atom_beyond_those_A": 2.95, "Voronoi_volume_A3": 11.5, "Bader_charge_e": -1.69}, "top_over_its_two_ends_eV": {"r²SCAN": [1.39, 1.39]}, "top_over_the_lowest_form_eV": {"r²SCAN": 1.39}}], "lowest_route_in_any_direction": {"hops_in_a_repeat": 2, "repeat_A": 3.3, "highest_hop": 1, "migration_barrier_eV": {"r²SCAN": 1.39, "PBEsol": 1.44, "RPBE": 1.35}}}], "at_the_boundary": [{"defect": "C on a site", "searched": {"PET-OMAT": {"starts": 23, "forms": 6}, "r²SCAN": {"forms": 2}}, "forms": [{"form": "A", "C": {"height_A": 1.71, "neighbours_A": {"Nb": [2.12, 2.17, 2.18, 2.18, 2.21, 2.23]}, "next_atom_beyond_those_A": 3.49, "Voronoi_volume_A3": 10.5, "from_the_nearest_Nb_site_A": 1.88, "Bader_charge_e": -1.89}, "over_the_lowest_form_eV": {"r²SCAN": 0.0}}], "lowest_form_over_the_lowest_state_of_C_here_eV": {"r²SCAN": 1.29, "PBEsol": 1.34, "RPBE": 1.17}}, {"defect": "C as an interstitial", "searched": {"PET-OMAT": {"starts": 100, "forms": 21, "paths": 473}, "r²SCAN": {"forms": 11, "paths": 12, "further_tops_looked_at": 12}}, "forms": [{"form": "A", "C": {"height_A": 0.0, "neighbours_A": {"Nb": [2.25, 2.25, 2.27, 2.27, 2.38, 2.38, 2.49, 2.49]}, "next_atom_beyond_those_A": 3.57, "Voronoi_volume_A3": 10.8, "Bader_charge_e": -1.8}, "over_the_lowest_form_eV": {"r²SCAN": 0.0}}, {"form": "B", "C": {"height_A": 1.73, "neighbours_A": {"Nb": [2.1, 2.16, 2.17, 2.18, 2.22, 2.23]}, "next_atom_beyond_those_A": 3.58, "Voronoi_volume_A3": 10.4, "Bader_charge_e": -1.88}, "over_the_lowest_form_eV": {"r²SCAN": 0.07}}, {"form": "C", "C": {"height_A": 1.17, "neighbours_A": {"Nb": [2.1, 2.14, 2.16, 2.18, 2.2, 2.2]}, "next_atom_beyond_those_A": 3.64, "Voronoi_volume_A3": 10.2, "Bader_charge_e": -1.88}, "over_the_lowest_form_eV": {"r²SCAN": 0.51}}, {"form": "D", "C": {"height_A": 0.93, "neighbours_A": {"Nb": [2.11, 2.15, 2.26, 2.34, 2.37, 2.54, 2.59]}, "next_atom_beyond_those_A": 3.28, "Voronoi_volume_A3": 11.5, "Bader_charge_e": -1.78}, "over_the_lowest_form_eV": {"r²SCAN": 0.73}}, {"form": "E", "C": {"height_A": 0.0, "neighbours_A": {"Nb": [2.09, 2.09, 2.28, 2.4, 2.4, 2.49, 2.5]}, "next_atom_beyond_those_A": 3.87, "Voronoi_volume_A3": 11.1, "Bader_charge_e": -1.86}, "over_the_lowest_form_eV": {"r²SCAN": 0.74}}, {"form": "F", "C": {"height_A": 1.12, "neighbours_A": {"Nb": [2.11, 2.12, 2.22, 2.27, 2.28, 2.38]}, "next_atom_beyond_those_A": 3.45, "Voronoi_volume_A3": 11.5, "Bader_charge_e": -1.79}, "over_the_lowest_form_eV": {"r²SCAN": 1.09}}], "lowest_form_over_the_lowest_state_of_C_here_eV": {"r²SCAN": 0.0, "PBEsol": 0.0, "RPBE": 0.0}, "main_hops": [{"hop": 1, "between_forms": ["F", "A"], "atoms_that_move_A": [["C", 1.82]], "C_at_the_top": {"height_A": 0.62, "neighbours_A": {"Nb": [2.24, 2.25, 2.32, 2.4, 2.47, 2.52, 2.69]}, "next_atom_beyond_those_A": 2.92, "Voronoi_volume_A3": 12.2, "Bader_charge_e": -1.7}, "top_over_its_two_ends_eV": {"r²SCAN": [0.33, 1.41]}, "top_over_the_lowest_form_eV": {"r²SCAN": 1.41}}, {"hop": 2, "between_forms": ["F", "D"], "atoms_that_move_A": [["C", 1.29], ["Nb", 0.84]], "C_at_the_top": {"height_A": 1.16, "neighbours_A": {"Nb": [2.11, 2.2, 2.21, 2.26, 2.37, 2.67]}, "next_atom_beyond_those_A": 3.03, "Voronoi_volume_A3": 12.3, "Bader_charge_e": -1.71}, "top_over_its_two_ends_eV": {"r²SCAN": [0.35, 0.7]}, "top_over_the_lowest_form_eV": {"r²SCAN": 1.43}}, {"hop": 3, "between_forms": ["D", "E"], "atoms_that_move_A": [["C", 1.49]], "C_at_the_top": {"height_A": 0.5, "neighbours_A": {"Nb": [2.1, 2.14, 2.15, 2.16, 2.39, 2.66]}, "next_atom_beyond_those_A": 3.34, "Voronoi_volume_A3": 11.9, "Bader_charge_e": -1.73}, "top_over_its_two_ends_eV": {"r²SCAN": [0.71, 0.7]}, "top_over_the_lowest_form_eV": {"r²SCAN": 1.44}}, {"hop": 4, "between_forms": ["C", "B"], "atoms_that_move_A": [["C", 2.22]], "C_at_the_top": {"height_A": 1.26, "neighbours_A": {"Nb": [2.06, 2.08]}, "next_atom_beyond_those_A": 2.35, "Voronoi_volume_A3": 12.6, "Bader_charge_e": -1.63}, "top_over_its_two_ends_eV": {"r²SCAN": [1.3, 1.74]}, "top_over_the_lowest_form_eV": {"r²SCAN": 1.81}}, {"hop": 5, "between_forms": ["A", "C"], "atoms_that_move_A": [["C", 2.72]], "C_at_the_top": {"height_A": 0.2, "neighbours_A": {"Nb": [2.05, 2.07, 2.12, 2.14, 2.27]}, "next_atom_beyond_those_A": 3.05, "Voronoi_volume_A3": 11.7, "Bader_charge_e": -1.67}, "top_over_its_two_ends_eV": {"r²SCAN": [2.04, 1.53]}, "top_over_the_lowest_form_eV": {"r²SCAN": 2.04}}], "lowest_route_along_[001]": {"hops_in_a_repeat": 6, "repeat_A": {"[001]": 3.3, "[1-20]": 0.0}, "highest_hop": 3, "migration_barrier_eV": {"r²SCAN": 1.44, "PBEsol": 1.54, "RPBE": 1.38}}, "lowest_route_along_[1-20]": {"hops_in_a_repeat": 5, "repeat_A": {"[001]": 0.0, "[1-20]": 7.39}, "highest_hop": 5, "migration_barrier_eV": {"r²SCAN": 2.04, "PBEsol": 2.17, "RPBE": 1.93}}}], "result": {"in the perfect crystal": {"carried_in_r²SCAN_by": "C as an interstitial", "activation_energy_eV": {"r²SCAN": 1.39, "PBEsol": 1.44, "RPBE": 1.35}}, "along [001]": {"carried_in_r²SCAN_by": "C as an interstitial", "activation_energy_eV": {"r²SCAN": 1.44, "PBEsol": 1.54, "RPBE": 1.38}}, "along [1-20]": {"carried_in_r²SCAN_by": "C as an interstitial", "activation_energy_eV": {"r²SCAN": 2.04, "PBEsol": 2.17, "RPBE": 1.93}}, "segregation_energy_eV_negative_if_bound": {"r²SCAN": -0.73, "PBEsol": -0.93, "RPBE": -0.74}, "easiest_top_over_the_lowest_state_in_the_perfect_crystal_eV": {"r²SCAN": 0.71, "PBEsol": 0.6, "RPBE": 0.64}, "easiest_direction_less_the_perfect_crystal_eV": {"r²SCAN": 0.05, "PBEsol": 0.1, "RPBE": 0.04}, "agreement": "In PBEsol the activation energy is higher along the boundary. In r²SCAN and RPBE the difference is within 0.05 eV of zero. They span 0.06 eV, or 60% of the largest.", "with_the_segregation_energy_counted": {"about": "That difference plus the segregation energy is the change in the activation energy of the flux of C, while it's dilute and in equilibrium with the perfect crystal. A strongly bound one soon fills its sites, and then gains less.", "easiest_direction_less_the_perfect_crystal_eV": {"r²SCAN": -0.68, "PBEsol": -0.84, "RPBE": -0.7}, "agreement": "The methods agree on the sign. In r²SCAN, PBEsol and RPBE that flux has a lower activation energy along the boundary. They span 0.16 eV, or 19% of the largest."}, "log10_rates": {"about": "The common logarithm of (kT/h) exp(−E/kT), per second, with that activation energy as E. The prefactor is assumed, and entropies and correlation are left out, so it may be off by a few powers of ten.", "at_100_C": {"easiest direction": {"r²SCAN": -6.6, "PBEsol": -7.9, "RPBE": -5.7, "spread": 2.2}, "perfect crystal": {"r²SCAN": -5.9, "PBEsol": -6.6, "RPBE": -5.3, "spread": 1.3}}, "at_400_C": {"easiest direction": {"r²SCAN": 2.4, "PBEsol": 1.6, "RPBE": 2.8, "spread": 1.2}, "perfect crystal": {"r²SCAN": 2.7, "PBEsol": 2.4, "RPBE": 3.0, "spread": 0.6}}}}, "structures": {"of": "C as an interstitial, at the boundary, relaxed in r²SCAN", "cell_A": [[6.6069, 7.3867, 0.0], [-6.6069, 7.3867, 0.0], [0.0, 0.0, 25.4443]], "boundary_at_z_A": 12.72, "symbols": "Nb Nb Nb Nb Nb Nb Nb Nb Nb Nb Nb Nb Nb Nb Nb Nb Nb Nb Nb Nb Nb Nb Nb Nb Nb Nb Nb Nb Nb Nb Nb Nb Nb Nb Nb Nb Nb Nb Nb Nb Nb Nb Nb Nb Nb Nb Nb Nb Nb Nb Nb Nb Nb Nb Nb Nb Nb Nb Nb Nb Nb Nb Nb Nb Nb Nb Nb Nb Nb Nb Nb Nb Nb Nb Nb Nb Nb Nb Nb Nb Nb Nb Nb Nb Nb Nb Nb Nb Nb Nb Nb Nb Nb Nb Nb Nb Nb Nb Nb Nb Nb Nb Nb Nb Nb Nb Nb Nb Nb Nb Nb Nb Nb Nb Nb Nb Nb Nb Nb Nb Nb Nb Nb Nb Nb Nb Nb Nb Nb Nb Nb Nb Nb Nb Nb Nb C", "lowest_form_A": [[-3.3, 7.98, 0.0], [-1.65, 13.02, 0.0], [-1.21, 10.24, 1.21], [-2.09, 10.24, 24.23], [0.0, 0.59, 0.0], [1.65, 5.63, 0.0], [2.09, 2.85, 1.21], [1.21, 2.85, 24.23], [0.0, 7.98, 0.0], [1.65, 13.02, 0.0], [2.09, 10.24, 1.21], [1.21, 10.24, 24.23], [3.3, 7.98, 0.0], [4.96, 13.02, 0.0], [5.4, 10.24, 1.21], [4.51, 10.24, 24.23], [-3.1, 12.53, 2.09], [-1.52, 7.4, 2.56], [-3.1, 9.55, 3.38], [-1.45, 11.82, 4.18], [-3.15, 14.05, 4.89], [-1.5, 8.84, 5.59], [-3.13, 11.08, 6.36], [-1.51, 13.32, 7.13], [-3.17, 8.12, 7.82], [-1.49, 10.35, 8.56], [-3.15, 12.6, 9.34], [-1.56, 14.73, 10.11], [-3.15, 9.62, 10.7], [-1.34, 11.89, 11.5], [-3.31, 14.09, 12.67], [-1.64, 9.06, 12.73], [-2.01, 11.88, 13.97], [-0.15, 9.62, 14.79], [-1.75, 14.73, 15.31], [-0.14, 12.6, 16.1], [-1.81, 10.34, 16.9], [-0.13, 8.11, 17.63], [-1.79, 13.32, 18.31], [-0.16, 11.08, 19.09], [-1.8, 8.84, 19.87], [-0.15, 14.06, 20.56], [-1.85, 11.82, 21.27], [-0.2, 9.56, 22.06], [-1.77, 7.4, 22.89], [-0.2, 12.54, 23.36], [0.2, 5.15, 2.08], [1.78, 0.01, 2.56], [0.2, 2.16, 3.37], [1.85, 4.43, 4.17], [0.15, 6.67, 4.89], [1.81, 1.45, 5.58], [0.18, 3.69, 6.34], [1.8, 5.93, 7.13], [0.14, 0.71, 7.79], [1.84, 2.95, 8.53], [0.16, 5.22, 9.28], [1.76, 7.34, 10.15], [0.15, 2.2, 10.58], [1.84, 4.43, 11.53], [0.0, 6.8, 12.74], [1.61, 1.65, 12.75], [1.33, 4.51, 14.06], [3.15, 2.2, 14.82], [1.57, 7.39, 15.3], [3.18, 5.22, 16.15], [1.49, 2.96, 16.95], [3.18, 0.71, 17.65], [1.51, 5.95, 18.32], [3.14, 3.69, 19.1], [1.5, 1.45, 19.88], [3.15, 6.68, 20.55], [1.45, 4.44, 21.28], [3.11, 2.17, 22.07], [1.53, 0.01, 22.89], [3.1, 5.15, 23.36], [0.2, 12.53, 2.08], [1.78, 7.4, 2.56], [0.2, 9.55, 3.38], [1.85, 11.82, 4.18], [0.15, 14.05, 4.89], [1.8, 8.84, 5.58], [0.17, 11.08, 6.36], [1.79, 13.32, 7.13], [0.14, 8.11, 7.82], [1.82, 10.33, 8.54], [0.15, 12.6, 9.34], [1.76, 14.73, 10.14], [0.16, 9.62, 10.66], [2.03, 11.87, 11.47], [0.01, 14.09, 12.73], [1.66, 9.06, 12.71], [1.35, 11.89, 13.95], [3.17, 9.62, 14.75], [1.58, 14.73, 15.34], [3.16, 12.6, 16.1], [1.49, 10.35, 16.88], [3.17, 8.12, 17.63], [1.52, 13.32, 18.31], [3.14, 11.08, 19.08], [1.5, 8.85, 19.86], [3.15, 14.06, 20.56], [1.45, 11.82, 21.27], [3.1, 9.56, 22.06], [1.53, 7.4, 22.89], [3.1, 12.54, 23.36], [3.51, 12.54, 2.08], [5.08, 7.4, 2.55], [3.5, 9.55, 3.38], [5.16, 11.82, 4.17], [3.46, 14.06, 4.9], [5.11, 8.83, 5.56], [3.48, 11.08, 6.35], [5.1, 13.34, 7.12], [3.44, 8.1, 7.79], [5.12, 10.34, 8.49], [3.44, 12.6, 9.3], [5.05, 14.78, 10.15], [3.47, 9.58, 10.63], [5.29, 11.9, 11.39], [3.33, 14.09, 12.78], [5.01, 9.04, 12.7], [4.78, 11.82, 13.91], [6.47, 9.59, 14.86], [4.86, 14.73, 15.3], [6.46, 12.61, 16.16], [4.77, 10.34, 16.91], [6.47, 8.1, 17.66], [4.81, 13.32, 18.32], [6.43, 11.08, 19.11], [4.8, 8.84, 19.87], [6.46, 14.06, 20.55], [4.76, 11.82, 21.27], [6.41, 9.56, 22.07], [4.83, 7.4, 22.89], [6.4, 12.54, 23.36], [0.01, 3.23, 12.72]], "top_of_the_easiest_route_A": [[-3.3, 7.98, 0.0], [-1.65, 13.02, 0.0], [-1.21, 10.24, 1.21], [-2.09, 10.24, 24.23], [0.0, 0.59, 0.0], [1.65, 5.63, 0.0], [2.09, 2.85, 1.21], [1.21, 2.85, 24.23], [0.0, 7.98, 0.0], [1.65, 13.02, 0.0], [2.09, 10.24, 1.21], [1.21, 10.24, 24.23], [3.3, 7.98, 0.0], [4.96, 13.02, 0.0], [5.4, 10.24, 1.21], [4.51, 10.24, 24.23], [-3.09, 12.55, 2.08], [-1.52, 7.43, 2.55], [-3.09, 9.59, 3.38], [-1.44, 11.87, 4.17], [-3.14, 14.11, 4.87], [-1.48, 8.91, 5.57], [-3.11, 11.16, 6.34], [-1.49, 13.41, 7.1], [-3.15, 8.21, 7.82], [-1.46, 10.48, 8.54], [-3.13, 12.74, 9.3], [-1.48, 14.91, 10.05], [-3.12, 9.79, 10.66], [-1.3, 12.06, 11.46], [-3.1, 14.26, 12.32], [-1.64, 9.31, 12.77], [-2.17, 11.94, 13.95], [-0.17, 9.5, 14.88], [-1.8, 14.66, 15.28], [-0.19, 12.52, 16.07], [-1.83, 10.23, 16.92], [-0.14, 8.01, 17.61], [-1.79, 13.24, 18.34], [-0.17, 10.99, 19.08], [-1.81, 8.77, 19.88], [-0.16, 13.99, 20.55], [-1.86, 11.76, 21.28], [-0.2, 9.52, 22.08], [-1.78, 7.37, 22.88], [-0.21, 12.51, 23.37], [0.21, 5.16, 2.08], [1.79, 0.04, 2.56], [0.21, 2.2, 3.38], [1.86, 4.47, 4.17], [0.17, 6.73, 4.86], [1.82, 1.52, 5.59], [0.19, 3.77, 6.34], [1.81, 6.02, 7.07], [0.16, 0.82, 7.82], [1.84, 3.07, 8.55], [0.17, 5.36, 9.26], [1.78, 7.54, 9.94], [0.21, 2.39, 10.65], [1.94, 4.69, 11.49], [-0.16, 6.84, 12.31], [1.71, 1.84, 12.72], [0.98, 4.44, 14.02], [3.12, 2.15, 14.87], [1.61, 7.13, 15.2], [3.11, 5.05, 16.24], [1.46, 2.83, 16.98], [3.16, 0.6, 17.62], [1.49, 5.86, 18.36], [3.13, 3.61, 19.12], [1.49, 1.36, 19.9], [3.14, 6.62, 20.56], [1.44, 4.38, 21.3], [3.11, 2.12, 22.08], [1.52, -0.02, 22.89], [3.09, 5.13, 23.37], [0.21, 12.56, 2.08], [1.78, 7.42, 2.54], [0.21, 9.6, 3.37], [1.87, 11.88, 4.16], [0.17, 14.12, 4.89], [1.83, 8.92, 5.54], [0.19, 11.17, 6.34], [1.81, 13.41, 7.13], [0.15, 8.23, 7.75], [1.84, 10.46, 8.52], [0.17, 12.72, 9.3], [1.76, 14.87, 10.18], [0.19, 9.74, 10.66], [2.0, 11.98, 11.45], [0.03, 14.21, 12.8], [1.62, 8.93, 12.74], [1.08, 11.76, 13.82], [3.13, 9.55, 14.77], [1.55, 14.65, 15.29], [3.09, 12.5, 16.08], [1.47, 10.24, 16.89], [3.17, 8.01, 17.62], [1.49, 13.23, 18.3], [3.11, 11.0, 19.07], [1.49, 8.78, 19.86], [3.15, 13.99, 20.55], [1.45, 11.76, 21.27], [3.1, 9.52, 22.08], [1.52, 7.38, 22.89], [3.1, 12.51, 23.36], [3.51, 12.56, 2.08], [5.09, 7.42, 2.55], [3.52, 9.6, 3.37], [5.17, 11.87, 4.16], [3.47, 14.12, 4.89], [5.13, 8.91, 5.57], [3.49, 11.17, 6.33], [5.12, 13.41, 7.09], [3.46, 8.23, 7.75], [5.14, 10.46, 8.52], [3.45, 12.71, 9.3], [5.02, 14.92, 10.03], [3.5, 9.7, 10.65], [5.22, 12.01, 11.42], [3.29, 14.25, 12.68], [5.08, 9.26, 12.75], [4.5, 11.9, 13.92], [6.42, 9.47, 14.92], [4.86, 14.63, 15.23], [6.38, 12.46, 16.24], [4.72, 10.23, 16.93], [6.46, 8.0, 17.65], [4.78, 13.24, 18.34], [6.41, 10.99, 19.13], [4.79, 8.76, 19.89], [6.45, 14.0, 20.55], [4.75, 11.76, 21.28], [6.41, 9.51, 22.08], [4.82, 7.37, 22.89], [6.4, 12.51, 23.37], [1.7, 6.31, 13.22]]}, "run_times": ["search for forms and paths on the learned potential PET-OMAT, 11 runs (136 to 137 atoms): 2 to 641 s each on 8 vCPUs (AMD EPYC, Intel Xeon).", "search for forms and paths on the learned potential PET-OMAT (137 atoms): 1,782 s on 16 vCPUs (AMD EPYC).", "r²SCAN relaxations of forms, paths and saddles in the DFT code, 35 runs (128 to 137 atoms): 178 to 6,870 s each on 8 vCPUs (AMD EPYC, Intel Xeon).", "r²SCAN single point, with a search for lower electronic states, in the DFT code, 6 runs (128 to 136 atoms): 29 to 34 s each on one H200.", "PBEsol stresses of the perfect crystal, for its lattice, in the DFT code (1 atoms): 9 s on 16 vCPUs (AMD EPYC).", "PBEsol single point, with a search for lower electronic states, in the DFT code, 4 runs (128 to 136 atoms): 14 to 20 s each on one H200.", "RPBE stresses of the perfect crystal, for its lattice, in the DFT code (1 atoms): 7 s on 16 vCPUs (AMD EPYC).", "RPBE single point, with a search for lower electronic states, in the DFT code, 4 runs (128 to 136 atoms): 17 to 27 s each on one H200.", "r²SCAN single point, with a search for lower electronic states, in the DFT code, 11 runs (137 atoms): 32 to 42 s each on one H100.", "PBEsol single point, with a search for lower electronic states, in the DFT code, 5 runs (129 to 137 atoms): 184 to 1,103 s each on 16 vCPUs (AMD EPYC, Intel Xeon).", "PBEsol single point, with a search for lower electronic states, in the DFT code (137 atoms): 22 s on one H100.", "RPBE single point, with a search for lower electronic states, in the DFT code (137 atoms): 24 s on one H100.", "RPBE single point, with a search for lower electronic states, in the DFT code, 5 runs (129 to 137 atoms): 287 to 1,636 s each on 16 vCPUs (AMD EPYC, Intel Xeon).", "search for forms and paths on the learned potential PET-MAD, 5 runs (128 to 129 atoms): 3 to 462 s each on 8 vCPUs (AMD EPYC, Intel Xeon)."]}